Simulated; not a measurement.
{"series": "Competing phases: perovskite CaTiO₃ with 2 Na for Ca and 2 M for Ti in 8 formula units, with its cations in a quasi-random order, stress-free", "what_changes": "M", "about": "These values are gathered from the members' own records, and the series may have further members that aren't given here. A pair of members is compared in the methods that have both. The methods disagree on it if two put it in opposite orders, each by more than any stated margin, and it's otherwise too close to tell if one is within that margin. Signs are counted likewise. A percentage is null where the mean size is within the margin. Agreement between methods doesn't show that they're right.", "quantities": [{"quantity": "its energy over the compounds into which it could split, in meV per formula unit", "methods_and_checks": ["DFT in VASP at 0 K, in small ordered cells, from structures that the learned potential PET-MAD proposed. Each functional has its own relaxations, but for HSE06, which is on the r²SCAN+rVV10 structures. For such cells it has no check against measurements. A doped cell is one arrangement in one shape of cell, either of which can decide the sign of a change."], "members": [{"member": "Nb", "note": "As the cell repeats, its added Na and Nb atoms form endless rows of sites under 4 Å apart. ", "r²SCAN+rVV10": 33.3, "PBEsol": 29.9, "LDA": 31.2, "HSE06": 30.0}, {"member": "Ta", "note": "As the cell repeats, its added Na and Ta atoms form endless rows of sites under 4 Å apart. ", "r²SCAN+rVV10": 39.4, "PBEsol": 36.5, "LDA": 41.8, "HSE06": 31.3}], "agreement": {"margin": 1.5, "all methods": {"on_each_member's_sign": {"agree": 2, "disagree": 0}, "on_each_pair's_order": {"agree": 0, "disagree": 0, "too_close_to_tell": 1}}, "PBEsol against r²SCAN+rVV10": {"on_each_member's_sign": {"agree": 2, "disagree": 0}, "on_each_pair's_order": {"agree": 1, "disagree": 0}, "mean_difference": -3.15, "mean_absolute_difference_as_percent_of_the_mean_size": 8.7, "mean_absolute_difference_in_changes_between_members_as_percent_of_their_mean_size": 8.2}, "LDA against r²SCAN+rVV10": {"on_each_member's_sign": {"agree": 2, "disagree": 0}, "on_each_pair's_order": {"agree": 1, "disagree": 0}, "mean_difference": 0.15, "mean_absolute_difference_as_percent_of_the_mean_size": 6.2, "mean_absolute_difference_in_changes_between_members_as_percent_of_their_mean_size": 73.8}, "HSE06 against r²SCAN+rVV10": {"on_each_member's_sign": {"agree": 2, "disagree": 0}, "on_each_pair's_order": {"agree": 0, "disagree": 0, "too_close_to_tell": 1}, "mean_difference": -5.7, "mean_absolute_difference_as_percent_of_the_mean_size": 15.7, "mean_absolute_difference_in_changes_between_members_as_percent_of_their_mean_size": 78.7}}}]}